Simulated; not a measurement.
{"formula": "Ba3Ge6O12N2", "space_group": "P-3", "property": "dielectric response", "method": {"name": "r²SCAN perturbation theory, at 0 K", "program": "dft", "known_error": "In our tests against measurements, in r²SCAN, electronic permittivities of main-group and closed-shell compounds were typically 4% too high (65 crystals), and static ones under 20 were 4% off (85, mostly measured at room temperature)."}, "notes": ["The indices and the reflectance, at normal incidence, hold well below the gap and above the vibrations, and the polarisability is by Clausius and Mossotti's relation. A single permittivity is a mean over directions, and the single index and the reflectance follow from the mean electronic permittivity. The principal indices are listed lowest first, and the birefringence is their spread.", "Tensors have x along a and y in the plane of a and b, and a Born tensor is that of the atom at its site's listed position, with a row for each direction of the field. An element's sites are numbered in the structure's order.", "The listed frequencies are harmonic, at Γ and transverse, with each degenerate set given once. Stability away from Γ wasn't calculated.", "The remaining notes are on the crystal's structure and ground state.", "The gap in r²SCAN is typically 20 to 30% too narrow, by our tests."], "structure": {"cell": {"a": 7.774, "c": 6.648}, "sites": [["Ba", "1a", 0, 0, 0], ["Ba", "2d", "1/3", "2/3", 0.1062], ["Ge", "6g", 0.1624, 0.4035, 0.6176], ["O", "6g", 0.0218, 0.3168, 0.3913], ["O", "6g", 0.0469, 0.3571, 0.8454], ["N", "2d", "1/3", "2/3", 0.5621]], "relaxed_in": "r²SCAN", "starting_structure": "a guess, made by putting other elements into another crystal's structure, and relaxing or resizing it with learned potentials"}, "values": {"static_permittivity": 11.9, "electronic_permittivity": 3.31, "ionic_permittivity": 8.54, "refractive_index": 1.82, "principal_refractive_indices": [1.813, 1.823, 1.823], "birefringence": 0.01, "reflectance_below_the_gap": 0.085, "electronic_polarisability_Å3_per_formula_unit": 36.2, "static_permittivity_tensor": [[13.4, 0, 0], [0, 13.4, 0], [0, 0, 8.67]], "electronic_permittivity_tensor": [[3.33, 0, 0], [0, 3.33, 0], [0, 0, 3.29]], "born_charges_e": [{"site": "Ba1", "mean": 2.77, "tensor": [[2.91, 0.19, 0], [-0.19, 2.91, 0], [0, 0, 2.49]]}, {"site": "Ba2", "mean": 2.7, "tensor": [[2.64, -0.05, 0], [0.05, 2.64, 0], [0, 0, 2.84]]}, {"site": "Ge", "mean": 3.15, "tensor": [[3.29, 0.08, 0.32], [0.13, 3.3, 0.12], [-0.31, 0.11, 2.86]]}, {"site": "O1", "mean": -1.93, "tensor": [[-2.32, -0.71, -0.61], [-0.68, -1.81, -0.4], [-0.38, -0.36, -1.65]]}, {"site": "O2", "mean": -1.84, "tensor": [[-1.72, -0.09, 0.17], [-0.11, -1.77, 0.17], [0.2, 0.16, -2.03]]}, {"site": "N", "mean": -2.24, "tensor": [[-2.56, 0.04, 0], [-0.04, -2.56, 0], [0, 0, -1.62]]}], "infrared_active_frequencies_cm-1": [57, 70, 90, 116, 120, 163, 178, 216, 228, 244, 261, 298, 323, 360, 414, 520, 573, 745, 791, 802, 861, 865], "permittivity_that_each_adds": [0.21, 3.71, 0.01, 0.03, 1.07, 0.02, 0.02, 0.62, 0.05, 0.14, 1.39, 0.03, 0.31, 0.06, 0.03, 0.04, 0.11, 0.49, 0.17, 0.02, 0.0, 0.01], "other_optical_frequencies_cm-1": [77, 86, 95, 110, 136, 156, 196, 207, 234, 245, 274, 304, 326, 398, 441, 507, 546, 764, 788, 800, 837, 861], "highest_polar_longitudinal_frequency_cm-1": 882}, "ground_state": {"method": "r²SCAN", "program": "dft", "energy_above_hull_meV_per_atom": 0, "magnetic_order": "none"}, "notes_on_the_results": {"notes": ["Of the 8.54 that the ions add to the mean permittivity, 3.71 comes from the vibration at 70 cm⁻¹ (kinetic energy 60% Ba, 28% Ge and 11% O), 1.39 from that at 261 cm⁻¹ (67% O and 32% Ge) and 1.07 from that at 120 cm⁻¹ (64% Ba, 21% Ge and 12% O). The lowest vibration that adds 0.1 or more is at 57 cm⁻¹ (79% Ba and 18% O), and adds 0.21. The polar vibrations' mean frequency, weighted by what each adds and taken over inverse squares, is 95 cm⁻¹.", "The lowest optical vibration's kinetic energy is 79% Ba and 18% O, and the highest one's 94% O.", "The structure's symmetry forbids piezoelectricity."]}, "run_times": {"this_property": ["r²SCAN DFPT Γ-point phonons, permittivity and Born charges with their ground state (23 atoms, 36 k-points, further k-points of its own for the field's response): 48 s on 16 vCPUs (AMD EPYC)."]}}